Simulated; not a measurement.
{"material": "Fm-3m ThP(100) on F-43m ScAuSn(100)", "family": "metals on semiconductors and insulators", "design": {"substrate": "ScAuSn", "film": "ThP", "fit": 1}, "method": "One abrupt interface between two stoichiometric slabs in vacuum, at 0 K, with the film strained to the substrate. Indices are on the axes of each space group's standard setting. Each crystal was relaxed beforehand in r²SCAN+rVV10 in VASP. The learned potential PET-MAD ranked its faces and endings, and with D3 chose the arrangement, and but for magnetic metals and some other magnets set the film's thinning and inner displacements and each slab's far face, which DFT holds as they are. r²SCAN+rVV10 in our DFT code (PAW, 480 eV, dipole correction) relaxed up to 6 Å on each side of the interface, and the same atoms of each slab alone, for up to three pairs of endings. The values are those of the pair with the highest work of separation less the cost of its two cuts, which is the potential's less what the bare slabs gain in DFT. Band edges are those of the unstrained bulk crystals in HSE06, plus any spin–orbit shift from r²SCAN in VASP, lined up by the atoms' potentials in each slab's middle, and followed to the interface along any field there.", "check_against_measurements": {"summary": "The barriers were compared with published measurements on 249 pairs, whatever face was measured and with a pair's two barriers related by its measured gap, and were 0.45 eV off for electrons and 0.53 for holes (root mean square), with the largest misses on wide gaps. Their differences between two substrates under one metal beat predicting none, though for electrons only narrowly without the gaps of over 5 eV, but those between two metals on one substrate didn't: they were 0.44 eV off against 0.38, though 70% of those measured at 0.2 eV or more had the right sign. The works were compared with those of 62 pairs, mostly from liquid drops on ceramics or glass and then raised by 28% (the median by which the solid metals' calculated surface energies exceed their liquids' measured surface tensions), and were 0.76 J/m² too high on average, most of all on nitrides, SiC and diamond, and their differences were worse than predicting none (1.04 against 0.54 J/m²). The dipole is unchecked. Where two metals' barriers were calculated to differ by 0.65 eV or more, the measured difference was typically a third of that, so a ranking of metals is the calculation's, and may not hold in real contacts. The 25 electron barriers that were calculated at 0.6 eV or less, with 1.5 eV or more for holes, were 0.5 eV too low on average. About a fifth of the library was added after this comparison: most of its magnets, ordered alloys and semimetals, every crystal of over 24 atoms, and those with Pr, Nd or a noble gas. Eleven electron barriers with those metals, seven of them Cr's, were then 0.77 eV off, or 0.43 without Cr on BN, which was 2.2 eV too low. Three more were stopped unfinished.", "properties": {"electron barrier": {"bar": "missed, with an error in a change of substrate of 0.63 eV, against a bar of 0.40 and 1.31 for predicting no change", "least_change_taken_as_resolved": "0.65 eV"}, "hole barrier": {"bar": "missed, with an error in a change of substrate of 0.80 eV, against a bar of 0.40 and 1.71 for predicting no change", "least_change_taken_as_resolved": "0.8 eV"}}, "failed": {"a barrier's change between two metals on one substrate": "an error of 0.44 eV, against a bar of 0.40 and 0.38 for predicting no change", "work of separation": "an error in a change of 1.04 J/m², against a bar of 0.45 and 0.54 for predicting no change"}}, "known_limit": "Against measurements of liquid metals on crystals with a gap, this method's works of separation did worse than predicting no change. They are those of ideal, clean faces, and can be many times the measured ones, above all on diamond, SiC and nitrides. Our DFT code often warns that a k-mesh, which is shifted off Γ, lacks the crystal's symmetry. For 107 bulk crystals with that warning, the HSE06 gaps were within 0.1 eV of VASP's. Its effect on the slabs is untested.", "warnings": ["Nothing tests how far the two crystals would react in time, or whether this interface could be grown. Other faces, endings or oxygen contents can give very different values."], "caution": "Some of these results are doubtful; see the notes after them.", "substrate": {"formula": "ScAuSn", "space_group": "F-43m", "lattice_lengths_A": [6.45, 6.45, 6.45], "face": "(100)", "cells_in_the_ending": 2, "outer_planes_before_relaxing": "Au, Sc₂Sn₂ at 1.6 Å", "on_the_relaxed_bare_face": "each element's outermost atom lies at a depth of 0.0 Å for Au, 1.0 Å for Sn and 1.2 Å for Sc", "hse06_gap_eV": 0.16, "r2scan_rvv10_gap_without_spin_orbit_coupling_eV": 0.22, "spin_orbit_coupling_included": true, "bare_ionisation_energy_eV": 3.97, "bare_electron_affinity_eV": 3.81}, "film": {"formula": "ThP", "space_group": "Fm-3m", "lattice_lengths_A": [5.854, 5.854, 5.854], "face": "(100)", "cells_in_the_ending": 1, "outer_planes_before_relaxing": "ThP, ThP at 2.9 Å", "on_the_relaxed_bare_face": "each element's outermost atom lies at a depth of 0.0 Å for P and 0.2 Å for Th", "note": "The lattice lengths are the unstrained crystal's, and the bare levels the strained film's.", "bare_work_function_eV": 2.87}, "fit": "5 cells of ThP(100) on 4 of ScAuSn(100), with [031] along [01-1], in 83.2 Å² and 124 atoms; the film is strained by −1.5% and −1.5% in the plane and +0.5% along its normal", "values": {"electron_barrier_eV": 0.31, "hole_barrier_eV": -0.15, "work_of_separation_J_per_m2": 1.35, "shortest_distance_across_A": 2.47, "interface_dipole_eV": -1.25}, "standard_errors": {"electron_barrier_eV": 0.15, "hole_barrier_eV": 0.15, "interface_dipole_eV": 0.15}, "definitions": {"electron_barrier_eV": "The substrate's conduction edge less the Fermi level.", "hole_barrier_eV": "The Fermi level less the substrate's valence edge.", "work_of_separation_J_per_m2": "The energy to part the interface into two relaxed slabs, with the film still strained.", "shortest_distance_across_A": "The shortest distance between an atom of the substrate and one of the film.", "interface_dipole_eV": "How far joining raises the film's levels against the substrate's, from where a common vacuum level puts them.", "standard_errors": "Rough allowances for tied endings, a field in a slab, charge in r²SCAN's bands or a semimetal's gap on the k-mesh. They aren't statistical, and leave out the method's own error."}, "search": ["the learned potential PET-MAD, with D3's dispersion, relaxed 32 placings, and has a work of separation of 1.41 J/m² for this one", "ScAuSn(100) is made neutral by a partly filled outer plane, and ends, before relaxing and in 2 cells of its face, in Au, Sc₂Sn₂ at 1.6 Å", "ThP ends, before relaxing and in one cell of its face, in ThP, ThP at 2.9 Å"], "other_endings": [], "bonding": "shortest distance across 2.47 Å (P–Au, the film's atom first); contacts within 1.17 times their covalent radii and 0.7 Å of both atoms' shortest: P–Au 2.4 per nm² at 2.47–2.48 Å, Th–Au 2.4 per nm² at 2.91 Å, P–Sc 2.4 per nm² at 2.92 Å, Th–Sn 7.2 per nm² at 3.47–3.99 Å, Th–Sc 2.4 per nm² at 3.61 Å", "structure": {"cell_A": [[0.0, 9.121, 0.0], [-9.121, 0.0, 0.0], [0.0, 0.0, 46.08]], "symbols": "Au Sc Sn Sc Sn Au Au Sc Sn Sc Sn Au Au Sc Sn Sc Sn Au Au Sc Sn Sc Sn Au Au Sc Sn Sc Sn Au Au Sc Sn Sc Sn Au Au Sc Sn Sc Sn Au Au Sc Sn Sc Sn Au Au Sc Sn Sc Sn Au Au Sc Sn Sc Sn Au Au Sc Sn Sc Sn Au Au Sc Sn Sc Sn Au Au Sc Sn Sc Sn Au Au Sc Sn Sc Sn Au Th P Th P Th P Th P Th P Th P Th P Th P Th P Th P Th P Th P Th P Th P Th P Th P Th P Th P Th P Th P", "substrate_atoms": 84, "positions_from_the_learned_potential_A": [[-0.0, 2.28, 6.74], [-4.56, 4.4, 7.99], [-2.46, 2.28, 7.77], [-9.12, 4.72, 8.0], [-6.66, 2.28, 7.77], [-6.84, 4.56, 9.53], [-2.28, 4.56, 9.53], [-6.84, 2.28, 11.11], [-9.12, 4.57, 11.14], [-2.28, 2.28, 11.11], [-9.12, 9.12, 11.14], [0.0, 2.28, 12.73], [0.0, 6.84, 12.73], [-4.56, 4.56, 14.34], [-2.28, 2.28, 14.34], [0.0, 4.56, 14.34], [-6.84, 2.28, 14.34], [-6.84, 4.56, 15.95], [-2.28, 4.56, 15.95], [-6.84, 2.28, 17.56], [-0.0, 4.56, 17.56], [-6.84, 6.84, 17.56], [-4.56, 4.56, 17.56], [0.0, 2.28, 19.18], [-9.12, 6.84, 19.18], [-4.56, 4.56, 20.79], [-2.28, 2.28, 20.79], [0.0, 4.56, 20.79], [-2.28, 6.84, 20.79], [-6.84, 4.56, 22.4], [-2.28, 4.56, 22.4], [-2.34, 6.86, 24.03], [-0.0, 4.57, 23.91], [-2.34, 2.28, 24.0], [-9.12, 0.0, 23.91], [-0.0, 2.29, 25.46], [-9.12, 6.85, 25.48], [-0.12, 0.05, 26.94], [-6.87, 6.46, 27.24], [-9.01, 4.53, 26.94], [-6.91, 2.24, 27.28], [-2.13, 4.82, 28.4], [-4.56, 6.84, 6.74], [-9.12, 8.96, 7.99], [-7.02, 6.84, 7.77], [-4.56, 0.16, 8.0], [-2.1, 6.84, 7.77], [-2.28, 9.12, 9.53], [-6.84, 9.12, 9.53], [-2.28, 6.84, 11.11], [-4.56, 0.0, 11.14], [-6.84, 6.84, 11.11], [-4.56, 4.56, 11.14], [-4.56, 6.84, 12.73], [-4.56, 2.28, 12.73], [0.0, 0.0, 14.34], [-6.84, 6.84, 14.34], [-4.56, 0.0, 14.34], [-2.28, 6.84, 14.34], [-2.28, 0.0, 15.95], [-6.84, 0.0, 15.95], [-2.28, 6.84, 17.56], [-4.56, 9.12, 17.56], [-2.28, 2.28, 17.56], [-0.0, 9.12, 17.56], [-4.56, 6.84, 19.18], [-4.56, 2.28, 19.18], [0.0, 0.0, 20.79], [-6.84, 6.84, 20.79], [-4.56, 0.0, 20.79], [-6.84, 2.28, 20.79], [-2.28, 9.12, 22.4], [-6.84, 0.0, 22.4], [-6.78, 2.29, 24.01], [-4.57, 9.12, 24.09], [-6.78, 6.83, 24.02], [-4.55, 4.57, 24.09], [-4.56, 6.84, 25.75], [-4.57, 2.28, 25.7], [-4.8, 4.39, 27.56], [-2.22, 2.32, 27.28], [-4.33, 0.16, 27.55], [-2.24, 7.21, 27.25], [-7.0, 8.84, 28.4], [-5.47, 4.09, 39.13], [-8.2, 5.01, 39.34], [-8.21, 5.01, 36.33], [-5.47, 4.1, 36.34], [-5.46, 4.12, 33.39], [-8.2, 5.02, 33.34], [-8.16, 5.0, 30.41], [-5.4, 4.14, 30.36], [-1.82, 5.92, 39.13], [-4.56, 6.83, 39.34], [-4.56, 6.83, 36.33], [-1.82, 5.92, 36.34], [-1.82, 5.91, 33.45], [-4.56, 6.83, 33.32], [-4.56, 6.83, 30.36], [-1.79, 5.89, 30.61], [-3.64, 0.44, 39.13], [-6.38, 1.36, 39.34], [-6.38, 1.36, 36.33], [-3.65, 0.45, 36.34], [-3.66, 0.43, 33.39], [-6.38, 1.37, 33.45], [-6.38, 1.5, 30.63], [-3.72, 0.4, 30.36], [-9.12, 2.27, 39.13], [-2.73, 3.18, 39.34], [-2.73, 3.19, 36.33], [-9.12, 2.27, 36.34], [-9.12, 2.27, 33.45], [-2.74, 3.18, 33.46], [-2.74, 3.03, 30.63], [-9.12, 2.27, 30.56], [-7.29, 7.74, 39.13], [-0.91, 8.65, 39.34], [-0.91, 8.66, 36.33], [-7.3, 7.75, 36.34], [-7.3, 7.76, 33.45], [-0.92, 8.65, 33.34], [-0.96, 8.65, 30.41], [-7.33, 7.77, 30.61]], "relaxed_positions_A": [[-0.0, 2.28, 6.74], [-4.56, 4.4, 7.99], [-2.46, 2.28, 7.77], [-9.12, 4.72, 8.0], [-6.66, 2.28, 7.77], [-6.84, 4.56, 9.53], [-2.28, 4.56, 9.53], [-6.84, 2.28, 11.11], [-9.12, 4.57, 11.14], [-2.28, 2.28, 11.11], [-9.12, 9.12, 11.14], [0.0, 2.28, 12.73], [0.0, 6.84, 12.73], [-4.56, 4.56, 14.34], [-2.28, 2.28, 14.34], [0.0, 4.56, 14.34], [-6.84, 2.28, 14.34], [-6.84, 4.56, 15.95], [-2.28, 4.56, 15.95], [-6.84, 2.28, 17.56], [0.0, 4.56, 17.56], [-6.84, 6.84, 17.56], [-4.56, 4.56, 17.56], [0.0, 2.28, 19.18], [-9.12, 6.84, 19.18], [-4.56, 4.56, 20.79], [-2.28, 2.28, 20.79], [0.0, 4.56, 20.79], [-2.28, 6.84, 20.79], [-6.84, 4.56, 22.4], [-2.28, 4.56, 22.4], [-2.34, 6.85, 24.01], [-0.01, 4.55, 23.91], [-2.34, 2.28, 24.03], [-9.12, 0.01, 23.91], [-0.0, 2.28, 25.51], [-9.12, 6.84, 25.43], [-0.07, -0.01, 26.94], [-6.88, 6.49, 27.2], [-9.05, 4.57, 26.94], [-6.93, 2.23, 27.33], [-2.1, 4.88, 28.5], [-4.56, 6.84, 6.74], [-9.12, 8.96, 7.99], [-7.02, 6.84, 7.77], [-4.56, 0.16, 8.0], [-2.1, 6.84, 7.77], [-2.28, 9.12, 9.53], [-6.84, 9.12, 9.53], [-2.28, 6.84, 11.11], [-4.56, 0.0, 11.14], [-6.84, 6.84, 11.11], [-4.56, 4.56, 11.14], [-4.56, 6.84, 12.73], [-4.56, 2.28, 12.73], [0.0, 0.0, 14.34], [-6.84, 6.84, 14.34], [-4.56, 0.0, 14.34], [-2.28, 6.84, 14.34], [-2.28, 0.0, 15.95], [-6.84, 0.0, 15.95], [-2.28, 6.84, 17.56], [-4.56, 9.12, 17.56], [-2.28, 2.28, 17.56], [0.0, 9.12, 17.56], [-4.56, 6.84, 19.18], [-4.56, 2.28, 19.18], [0.0, 0.0, 20.79], [-6.84, 6.84, 20.79], [-4.56, 0.0, 20.79], [-6.84, 2.28, 20.79], [-2.28, 9.12, 22.4], [-6.84, 0.0, 22.4], [-6.78, 2.28, 24.03], [-4.57, 9.12, 24.1], [-6.78, 6.83, 24.01], [-4.55, 4.56, 24.1], [-4.56, 6.84, 25.73], [-4.56, 2.28, 25.74], [-4.79, 4.39, 27.6], [-2.19, 2.33, 27.33], [-4.33, 0.16, 27.6], [-2.24, 7.19, 27.2], [-7.02, 8.8, 28.5], [-5.47, 4.09, 39.24], [-8.2, 5.01, 39.45], [-8.21, 5.01, 36.43], [-5.47, 4.1, 36.44], [-5.46, 4.11, 33.47], [-8.2, 5.02, 33.41], [-8.18, 5.01, 30.41], [-5.42, 4.15, 30.44], [-1.82, 5.92, 39.24], [-4.56, 6.83, 39.45], [-4.56, 6.84, 36.43], [-1.82, 5.92, 36.44], [-1.82, 5.91, 33.56], [-4.56, 6.84, 33.39], [-4.56, 6.84, 30.42], [-1.81, 5.9, 30.73], [-3.64, 0.44, 39.24], [-6.38, 1.36, 39.45], [-6.38, 1.36, 36.43], [-3.65, 0.45, 36.44], [-3.66, 0.44, 33.47], [-6.39, 1.37, 33.54], [-6.38, 1.49, 30.68], [-3.7, 0.4, 30.44], [-9.12, 2.27, 39.24], [-2.73, 3.18, 39.45], [-2.73, 3.19, 36.43], [-9.12, 2.27, 36.44], [-9.12, 2.28, 33.56], [-2.73, 3.18, 33.54], [-2.74, 3.06, 30.68], [-9.12, 2.28, 30.69], [-7.29, 7.74, 39.24], [-0.91, 8.66, 39.45], [-0.91, 8.66, 36.43], [-7.3, 7.75, 36.44], [-7.3, 7.76, 33.56], [-0.92, 8.66, 33.41], [-0.94, 8.66, 30.41], [-7.31, 7.77, 30.73]], "largest_force_eV_per_A": 0.022}, "notes_on_the_results": {"warnings": ["ScAuSn's bare levels, and so the dipole, are those of its partly filled plane, and may be far from a real surface's. So may the line-up, where the crystals hardly bond.", "A negative barrier's size isn't reliable, since the edges were corrected after the charge had settled, and the k-mesh misses the band's extremum. It means that there is little or no barrier, and that the other is about the gap."]}, "run_times": ["structure search with the learned potential PET-MAD and D3 (124 atoms): 170 s on 16 vCPUs (AMD EPYC).", "r²SCAN+rVV10 potentials and edges of a bulk crystal in our DFT code (3 atoms): 4 s on 16 vCPUs (AMD EPYC).", "HSE06 band edges of a bulk crystal in our DFT code (3 atoms): 10 s on 16 vCPUs (AMD EPYC).", "r²SCAN+rVV10 relaxation of a slab in our DFT code, 3 runs (40 to 124 atoms): 45 to 354 s each on 16 vCPUs (Intel Xeon).", "r²SCAN+rVV10 single point of a slab in our DFT code, 3 runs (40 to 124 atoms): 59 to 370 s each on 16 vCPUs (Intel Xeon)."]}